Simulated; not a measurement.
{"material": "SiO₂ on Si₀.₅Ge₀.₅(001)", "what": "A dielectric film's permittivity, and the inverse capacitance of its ideal interface, calculated in r²SCAN+rVV10", "check_against_measurements": "Neither the interface capacitance nor the permittivity was checked against measurements on such a channel. On six capacitors the same method's interface capacitance failed its check, doing worse than guessing. So it is only this model interface's, and shouldn't be taken for a real device's.", "starting_cell": "The slab has 30 Å of Si₀.₅Ge₀.₅(001), at r²SCAN's lattice constant (a = 5.549 Å), under 16 Å of SiO₂. The Si₀.₅Ge₀.₅ is an ordered stand-in for the random alloy, in which every atom has two Ge and two Si neighbours. Its top plane was made of pure Si, so that no Ge bonds to O. The oxide is one small network of SiO₄ tetrahedra, of about 2.2 g/cm³ on average, which stands in for the glass but repeats with the cell. The middle of its widest cage is about 3.0 Å from the nearest atom. No bond dangles, and hydrogen closes both outer faces. The cell has four Si atoms that bond both to O and to the semiconductor. They lie in one plane, and each has two O neighbours. Two O atoms each bridge two of them. It is from 144 networks that were annealed by switching bonds under a model of springs. Of the denser ones, the learned potential PET-MAD picked and annealed four of low energy, and r²SCAN's energies chose among those. A real interface has many local structures, and this is only one. It was relaxed in r²SCAN with its top free. Two dozen coolings of 3 ps with PET-MAD, which began at 700 to 1900 K, all returned to it. Those r²SCAN runs were in the DFT code. The runs that made it aren't among those below.", "relaxation": "r²SCAN+rVV10 in the DFT code relaxed that cell again, to 0.01 eV/Å, on r²SCAN's lattice, at which it leaves the channel in slight tension (about 0.6% in Ge), with no spin and with only its lowest 3 Å held. No atom moved more than 0.40 Å. It wasn't searched for unstable modes.", "warnings": ["The channel is only about 2 to 3 nm thick, so it is a quantum well and not a wafer's inversion layer. The inverse capacitance includes the carriers' depth in it, and so depends on its thickness, on their sign and density, and on whether the interface holds them. In many such cells they spread through the whole well.", "The k-mesh is too coarse to resolve the subbands away from Γ, or any other valleys, and there is no spin–orbit coupling. Neither effect was tested.", "So small a cell of a glass gives only rough values."], "definitions": "The permittivity is along the film's normal. For a film of thickness t, 1/C per area is t/(ε ε₀) plus this one interface's inverse capacitance, and a capacitor's other interface adds its own. t counts from an arbitrary plane between the two sides, at the height 36.88 Å in the structure below, and each Å by which that plane is moved into the film adds 11.29/ε m²/F. A negative value only means that the film acts thinner than t. The added oxide thickness is the same quantity in Å of SiO₂. The channel's quantum capacitance is left out, and is a further term in series, which can be far larger.", "with_relaxed_ions": {"method": "r²SCAN+rVV10, on 4×4 k-points with 0.026 eV of Fermi–Dirac smearing. A charged sheet over the film draws in 3×10¹² holes per cm², and the values come from a straight line through the potential's change in the film. The ions relax in its field, at 0 K, with the film free along its normal and in shear but clamped in its plane. Constant forces cancel those that the first relaxation left.", "program": "The DFT code (PAW, 500 eV)", "known_error": "The inverse capacitance depends on the model by several m²/F. Two of CaF₂ on Si(111), with 20 and 30 Å of Si, differ by 3.2. Four of SiO₂ on Si(001), with different bonding, were nearly 5 apart in a trial, which missed our bar of 2.9. The permittivity's error is unknown here. In thicker, unstrained crystalline films on metals it was a median of 4% from measurements, but four of five above 30 were 18 to 110% too high.", "warnings": ["Some of these results are doubtful; see the notes after them."], "why_null": "The film is too thin or uneven for one permittivity, which varies by 11% in its middle. The inverse capacitance's own estimated error is 2.6 m²/F.", "errors_from_the_lines_bend_and_any_leak_alone": {"permittivity": 0.5, "inverse_capacitance_m2_per_F": 3.0}, "static_permittivity": null, "inverse_interface_capacitance_m2_per_F": null, "added_oxide_thickness_A": null, "notes_on_the_results": {"warnings": ["The gate stack's results may be inaccurate because the permittivity varies by 11.4% near the middle of the film. Use a thicker film of one material."]}}, "with_frozen_ions": {"method": "r²SCAN+rVV10, on 4×4 k-points with 0.026 eV of Fermi–Dirac smearing. A charged sheet over the film draws in 3×10¹² holes per cm², and the values come from a straight line through the potential's change in the film. The ions are frozen.", "program": "The DFT code (PAW, 500 eV)", "known_error": "The inverse capacitance depends on the model by several m²/F. Two of CaF₂ on Si(111), with 20 and 30 Å of Si, differ by 3.2. Four of SiO₂ on Si(001), with different bonding, were nearly 5 apart in a trial, which missed our bar of 2.9. The permittivity's error is unknown here. In thicker, unstrained crystalline films on metals it was 5% too high on average.", "warnings": ["Some of these results are doubtful; see the notes after them."], "why_null": "The film is too thin or uneven for one permittivity, which varies by 7% in its middle. The inverse capacitance's own estimated error is 3.0 m²/F.", "errors_from_the_lines_bend_and_any_leak_alone": {"permittivity": 0.2, "inverse_capacitance_m2_per_F": 3.0}, "electronic_permittivity": null, "inverse_interface_capacitance_m2_per_F": null, "added_oxide_thickness_A": null, "notes_on_the_results": {"warnings": ["The gate stack's results may be inaccurate because the permittivity varies by 7.2% near the middle of the film. Use a thicker film of one material."]}}, "structure": {"about": "As relaxed above.", "cell_in_the_plane_A": [[7.848, 0.0], [0.0, 7.848]], "symbols": "Si Si Si Si Si Ge Ge Si Ge Si Ge Si Ge Si Ge Si Si Ge Ge Si Si Ge Ge Si Ge Si Ge Si Ge Si Ge Si Si Ge Ge Si Si Ge Ge Si Ge Si Ge Si Ge Si Ge Si Si Ge Ge Si Si Ge Ge Si Ge Si Ge Si Ge Si Ge Si Si Ge Ge Si Si Ge Ge Si Ge Si Ge Si Ge Si Ge Si Si Ge Ge Si Si Ge Ge Si H H H H H H H H Si Si Si Si Si Si Si Si Si Si Si Si Si Si Si Si Si Si Si Si Si H H H H O O O O O O O O O O O O O O O O O O O O O O O O O O O O O O O O O O O O O O O O O O O O", "positions_A": "3.90 1.50 36.34; 3.94 6.20 36.37; 0.02 1.64 36.40; 7.79 6.37 36.40; 5.89 1.90 35.11; 5.88 6.00 35.03; 1.95 1.93 35.06; 1.93 5.88 35.15; 5.92 3.91 33.78; 5.85 0.06 33.61; 1.98 7.79 33.66; 1.92 3.94 33.77; 3.90 3.91 32.39; 3.92 0.03 32.27; 7.83 7.81 32.28; 0.01 3.94 32.36; 3.92 1.98 30.94; 3.90 5.89 30.95; 7.83 2.00 30.95; 0.01 5.84 30.94; 5.86 1.95 29.57; 5.90 5.89 29.56; 1.97 2.01 29.55; 1.94 5.85 29.57; 5.90 3.90 28.17; 5.86 0.02 28.20; 1.98 7.83 28.20; 1.93 3.95 28.16; 3.90 3.90 26.79; 3.94 0.02 26.81; 7.82 7.83 26.82; 0.01 3.95 26.79; 3.94 1.94 25.42; 3.90 5.91 25.42; 7.82 1.98 25.42; 0.01 5.87 25.42; 5.86 1.94 24.04; 5.90 5.91 24.04; 1.98 1.98 24.04; 1.94 5.87 24.04; 5.90 3.90 22.66; 5.86 0.02 22.65; 1.98 7.83 22.65; 1.94 3.94 22.66; 3.90 3.90 21.28; 3.94 0.02 21.27; 7.82 7.83 21.27; 0.01 3.94 21.28; 3.94 1.94 19.89; 3.90 5.91 19.89; 7.82 1.98 19.89; 0.01 5.86 19.89; 5.86 1.94 18.51; 5.90 5.91 18.51; 1.98 1.98 18.51; 1.94 5.87 18.51; 5.90 3.90 17.13; 5.86 0.02 17.13; 1.98 7.83 17.13; 1.94 3.94 17.13; 3.90 3.90 15.75; 3.94 0.02 15.75; 7.82 7.83 15.75; 0.02 3.94 15.75; 3.94 1.94 14.37; 3.90 5.91 14.37; 7.82 1.98 14.37; 0.01 5.87 14.37; 5.86 1.94 12.99; 5.90 5.90 12.98; 1.98 1.98 12.98; 1.94 5.87 12.99; 5.91 3.90 11.60; 5.85 0.02 11.61; 1.99 7.82 11.60; 1.93 3.95 11.61; 3.90 3.90 10.24; 3.95 0.02 10.21; 7.82 7.83 10.24; 0.02 3.94 10.21; 3.92 1.96 8.85; 3.92 5.89 8.85; 0.00 1.96 8.85; 0.00 5.89 8.85; 5.89 1.96 7.46; 5.89 5.89 7.46; 1.96 1.96 7.46; 1.96 5.89 7.46; 5.89 0.81 6.53; 5.89 3.12 6.53; 5.89 4.70 6.50; 5.89 7.07 6.50; 1.96 3.15 6.50; 1.96 0.77 6.50; 1.96 7.04 6.53; 1.96 4.73 6.53; 3.33 4.95 39.09; 2.43 6.60 47.64; 4.71 6.38 43.35; 1.16 5.88 52.13; 2.36 2.80 43.83; 6.05 1.87 45.67; 5.00 5.83 49.30; 1.44 0.88 51.27; 4.06 4.73 52.02; 7.35 7.44 44.35; 4.26 2.21 39.29; 2.15 5.74 44.86; 3.39 7.54 40.97; 3.24 1.49 46.40; 0.02 6.79 49.56; 5.24 3.30 43.10; 0.82 0.88 42.01; 5.08 2.87 48.21; 0.31 4.12 38.45; 4.41 1.77 50.94; 6.86 2.50 40.47; 0.40 5.50 53.32; 5.11 0.76 51.74; 4.60 5.12 53.33; 0.86 2.00 52.02; 3.81 2.54 43.15; 1.27 2.18 42.85; 6.00 3.01 44.51; 1.85 4.48 38.68; 2.53 5.53 46.42; 3.69 6.49 48.64; 2.88 1.32 50.65; 4.74 5.67 50.89; 6.14 2.75 41.89; 2.45 0.25 47.04; 5.83 1.87 39.39; 2.27 2.10 45.28; 5.25 4.41 48.62; 4.61 7.34 42.04; 0.22 5.76 50.81; 0.21 1.43 40.62; 7.43 3.90 39.87; 7.53 0.11 42.84; 7.25 0.83 45.38; 0.73 6.51 44.79; 0.43 0.43 50.07; 3.79 2.30 37.76; 5.94 6.67 44.34; 3.33 6.59 44.17; 2.03 4.36 44.05; 1.66 7.43 52.24; 3.31 6.24 40.03; 1.02 6.35 48.37; 6.25 2.53 47.14; 2.45 4.90 52.00; 7.52 5.38 37.68; 0.03 0.08 36.95; 2.00 7.67 41.77; 5.19 1.95 49.53; 6.32 6.74 49.09; 0.15 2.74 37.61; 4.01 3.70 39.89; 3.50 1.05 40.11; 4.64 1.05 45.71; 4.12 5.31 37.73; 3.88 7.78 36.81; 4.93 4.85 42.87; 4.41 3.17 51.75; 3.63 2.60 47.52"}, "run_times": ["r²SCAN+rVV10 relaxation of the stack in the DFT code (165 atoms): 457 s on 32 vCPUs (AMD EPYC).", "r²SCAN+rVV10 gating of the stack with frozen ions in the DFT code (165 atoms): 537 s on 32 vCPUs (AMD EPYC).", "r²SCAN+rVV10 gating of the stack with relaxed ions in the DFT code (165 atoms): 2,496 s on 60 vCPUs (AMD EPYC)."]}